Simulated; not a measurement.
{"material": "C2/c Ba₂ZnO₃(001) on P6₃/mmc CuAlO₂(10-10)", "family": "junctions of semiconductors and insulators", "design": {"substrate": "CuAlO2 P6_3/mmc", "film": "Ba2ZnO3", "fit": 1}, "method": "One abrupt interface between two stoichiometric slabs in vacuum, at 0 K, with the film strained to the substrate. Indices are on the axes of each space group's standard setting. Each crystal was relaxed beforehand in r²SCAN+rVV10 in VASP. The learned potential PET-MAD ranked its faces and endings, and with D3 chose the arrangement, and but for magnetic metals and some other magnets set the film's thinning and inner displacements and each slab's far face, which DFT holds as they are. r²SCAN+rVV10 in our DFT code (PAW, 480 eV, dipole correction) relaxed up to 6 Å on each side of the interface, and the same atoms of each slab alone, for up to three pairs of endings. The values are those of the pair with the highest work of separation less the cost of its two cuts, which is the potential's less what the bare slabs gain in DFT. Band edges are those of the unstrained bulk crystals in HSE06, plus any spin–orbit shift from r²SCAN in VASP, lined up by the atoms' potentials in each slab's middle, and followed to the interface along any field there.", "check_against_measurements": {"summary": "The valence offsets were compared with published measurements on 103 pairs, whatever face was measured, and the conduction offsets on 40, many of them derived from measured gaps. They were 0.91 and 0.93 eV off (root mean square). Half of the valence offsets were within 0.38 eV, but 19 missed by over 1 eV, and the worst by 3.9 eV. Sorted afterwards, those with a face that is said to be made neutral by a partly filled plane, or with a warning of a field, did no better than predicting no change, and those with a gap of over 6 eV were about 1.2 eV off. The work and the dipole are unchecked. About a fifth of the library was added after this comparison: most of its magnets, ordered alloys and semimetals, every crystal of over 24 atoms, and those with Pr, Nd or a noble gas.", "properties": {"valence offset": {"bar": "missed, with a mean error in a change of 0.92 eV, against a bar of 0.35 and 1.76 for predicting no change", "least_change_taken_as_resolved": "0.95 eV"}, "conduction offset": {"bar": "missed, with a mean error in a change of 0.70 eV, against a bar of 0.35 and 1.42 for predicting no change", "least_change_taken_as_resolved": "0.95 eV"}}}, "known_limit": "Our DFT code often warns that a k-mesh, which is shifted off Γ, lacks the crystal's symmetry. For 107 bulk crystals with that warning, the HSE06 gaps were within 0.1 eV of VASP's. Its effect on the slabs is untested.", "warnings": ["Nothing tests how far the two crystals would react in time, or whether this interface could be grown. Other faces, endings or oxygen contents can give very different values."], "caution": "Some of these results are doubtful; see the notes after them.", "substrate": {"formula": "CuAlO2", "space_group": "P6_3/mmc", "lattice_lengths_A": [2.834, 2.834, 11.297], "face": "(10-10)", "cells_in_the_ending": 1, "outer_planes_before_relaxing": "CuO₂, Al₂ at 0.8 Å, CuO₂ at 1.6 Å, CuO₂ at 2.5 Å", "on_the_relaxed_bare_face": "each element's outermost atom lies at a depth of 0.0 Å for Cu, 0.0 Å for O and 0.8 Å for Al", "hse06_gap_eV": 3.5, "r2scan_rvv10_gap_without_spin_orbit_coupling_eV": 2.26, "spin_orbit_coupling_included": true, "bare_ionisation_energy_eV": 6.17, "bare_electron_affinity_eV": 2.67}, "film": {"formula": "Ba2ZnO3", "space_group": "C2/c", "lattice_lengths_A": [5.803, 11.328, 12.557], "face": "(001)", "cells_in_the_ending": 1, "outer_planes_before_relaxing": "O, Ba at 0.5 Å, BaO at 1.4 Å, Zn at 1.6 Å", "on_the_relaxed_bare_face": "each element's outermost atom lies at a depth of 0.0 Å for O, 0.3 Å for Ba and 1.4 Å for Zn", "note": "The lattice lengths are the unstrained crystal's, and the bare levels the strained film's.", "hse06_gap_eV": 4.47, "r2scan_rvv10_gap_without_spin_orbit_coupling_eV": 3.44, "spin_orbit_coupling_included": true, "bare_ionisation_energy_eV": 5.23, "bare_electron_affinity_eV": 0.76}, "fit": "2 cells of Ba₂ZnO₃(001) on 2 of CuAlO₂(10-10), with [100] along [1-210], in 64.0 Å² and 200 atoms; the film is strained by −0.3% and −2.3% in the plane and +1.1% along its normal", "values": {"valence_offset_eV": -0.74, "conduction_offset_eV": 0.22, "work_of_separation_J_per_m2": 1.01, "shortest_distance_across_A": 1.82, "interface_dipole_eV": -1.68, "alignment": "straddling (type I), with the lower conduction edge in CuAlO₂ and the higher valence edge in CuAlO₂"}, "standard_errors": {}, "definitions": {"valence_offset_eV": "The film's valence edge less the substrate's.", "conduction_offset_eV": "The film's conduction edge less the substrate's.", "work_of_separation_J_per_m2": "The energy to part the interface into two relaxed slabs, with the film still strained.", "shortest_distance_across_A": "The shortest distance between an atom of the substrate and one of the film.", "interface_dipole_eV": "How far joining raises the film's levels against the substrate's, from where a common vacuum level puts them."}, "search": ["the learned potential PET-MAD, with D3's dispersion, relaxed 32 placings, and has a work of separation of 1.03 J/m² for this one", "CuAlO₂ ends, before relaxing and in one cell of its face, in CuO₂, Al₂ at 0.8 Å, CuO₂ at 1.6 Å, CuO₂ at 2.5 Å", "Ba₂ZnO₃ ends, before relaxing and in one cell of its face, in O, Ba at 0.5 Å, BaO at 1.4 Å, Zn at 1.6 Å"], "other_endings": [], "bonding": "shortest distance across 1.82 Å (O–Al, the film's atom first); contacts within 1.17 times their covalent radii and 0.7 Å of both atoms' shortest: O–Al 3.1 per nm² at 1.82–1.84 Å, Ba–O 7.8 per nm² at 2.54–3.17 Å, Ba–Al 1.6 per nm² at 3.10 Å, Ba–Cu 6.2 per nm² at 3.14–3.60 Å", "structure": {"cell_A": [[5.667, 0.0, 0.0], [0.0, 11.297, 0.0], [0.0, 0.0, 51.2]], "symbols": "Cu O O Al Al Cu O O Cu O O Al Al Cu O O Cu O O Al Al Cu O O Cu O O Al Al Cu O O Cu O O Al Al Cu O O Cu O O Al Al Cu O O Cu O O Al Al Cu O O Cu O O Al Al Cu O O Cu O O Al Al Cu O O Cu O O Al Al Cu O O Cu O O Al Al Cu O O Cu O O Al Al Cu O O Cu O O Al Al Cu O O Cu O O Al Al Cu O O Cu O O Al Al Cu O O Cu O O Al Al Cu O O O Ba O Ba Zn O O Zn Ba O Ba O O Ba O Ba Zn O O Zn Ba O Ba O O Ba O Ba Zn O O Zn Ba O Ba O O Ba O Ba Zn O O Zn Ba O Ba O O Ba O Ba Zn O O Zn Ba O Ba O O Ba O Ba Zn O O Zn Ba O Ba O", "substrate_atoms": 128, "positions_from_the_learned_potential_A": [[0.0, 2.82, 6.61], [5.67, 0.96, 6.64], [5.66, 4.68, 6.64], [1.42, 0.2, 7.46], [1.42, 5.44, 7.46], [2.83, 8.47, 8.27], [2.83, 10.34, 8.17], [2.83, 6.6, 8.17], [1.42, 2.82, 9.15], [1.42, 0.97, 9.15], [1.42, 4.68, 9.15], [5.67, 11.27, 9.91], [5.67, 5.67, 9.91], [1.42, 8.47, 10.71], [1.42, 10.32, 10.72], [1.42, 6.62, 10.72], [0.0, 2.82, 11.55], [0.0, 0.96, 11.55], [5.67, 4.69, 11.55], [1.42, 0.0, 12.37], [1.42, 5.65, 12.37], [2.83, 8.47, 13.19], [2.83, 10.33, 13.19], [2.83, 6.61, 13.19], [1.42, 2.82, 14.0], [1.42, 0.96, 14.0], [1.42, 4.69, 14.0], [0.0, 0.0, 14.82], [0.0, 5.65, 14.82], [1.42, 8.47, 15.64], [1.42, 10.33, 15.64], [1.42, 6.61, 15.64], [0.0, 2.82, 16.46], [0.0, 0.96, 16.46], [0.0, 4.69, 16.46], [1.42, 0.0, 17.28], [1.42, 5.65, 17.28], [2.83, 8.47, 18.09], [2.83, 10.33, 18.09], [2.83, 6.61, 18.09], [1.42, 2.82, 18.91], [1.42, 0.96, 18.91], [1.42, 4.69, 18.91], [0.0, 0.0, 19.73], [0.0, 5.65, 19.73], [1.42, 8.47, 20.53], [1.43, 10.34, 20.55], [1.4, 6.61, 20.53], [0.0, 2.82, 21.39], [0.02, 0.97, 21.4], [5.65, 4.66, 21.37], [1.47, 0.02, 22.21], [1.37, 5.64, 22.18], [2.83, 8.53, 22.92], [2.86, 10.37, 23.03], [2.79, 6.66, 22.87], [1.41, 2.84, 23.82], [1.42, 0.98, 23.97], [1.4, 4.7, 23.92], [0.07, 11.05, 24.52], [5.59, 5.62, 24.91], [1.47, 8.48, 25.23], [1.43, 10.33, 25.51], [1.46, 6.63, 25.49], [2.83, 2.82, 6.61], [2.83, 0.96, 6.64], [2.83, 4.68, 6.64], [4.25, 0.2, 7.46], [4.25, 5.44, 7.46], [5.66, 8.47, 8.27], [5.67, 10.34, 8.17], [5.66, 6.6, 8.17], [4.25, 2.82, 9.15], [4.25, 0.97, 9.15], [4.25, 4.68, 9.15], [2.83, 11.27, 9.91], [2.83, 5.67, 9.91], [4.25, 8.47, 10.71], [4.25, 10.32, 10.72], [4.25, 6.62, 10.72], [2.83, 2.82, 11.55], [2.83, 0.96, 11.55], [2.83, 4.69, 11.55], [4.25, 0.0, 12.37], [4.25, 5.65, 12.37], [5.67, 8.47, 13.19], [5.67, 10.33, 13.19], [5.67, 6.61, 13.19], [4.25, 2.82, 14.0], [4.25, 0.96, 14.0], [4.25, 4.69, 14.0], [2.83, 0.0, 14.82], [2.83, 5.65, 14.82], [4.25, 8.47, 15.64], [4.25, 10.33, 15.64], [4.25, 6.61, 15.64], [2.83, 2.82, 16.46], [2.83, 0.96, 16.46], [2.83, 4.69, 16.46], [4.25, 0.0, 17.28], [4.25, 5.65, 17.28], [5.67, 8.47, 18.09], [5.67, 10.33, 18.09], [5.67, 6.61, 18.09], [4.25, 2.82, 18.91], [4.25, 0.96, 18.91], [4.25, 4.69, 18.91], [2.83, 0.0, 19.73], [2.83, 5.65, 19.73], [4.25, 8.48, 20.53], [4.25, 10.34, 20.55], [4.25, 6.61, 20.54], [2.83, 2.84, 21.39], [2.85, 0.99, 21.39], [2.82, 4.68, 21.38], [4.25, 0.02, 22.22], [4.26, 5.65, 22.19], [0.02, 8.43, 22.91], [0.04, 10.29, 22.91], [5.66, 6.59, 22.98], [4.25, 2.84, 23.81], [4.33, 0.98, 23.92], [4.17, 4.71, 23.88], [2.91, 0.13, 25.0], [2.79, 5.85, 24.48], [4.28, 8.63, 25.14], [4.4, 10.41, 25.53], [4.17, 6.81, 25.19], [5.14, 1.26, 44.59], [1.98, 1.33, 44.27], [1.73, 3.66, 43.39], [4.83, 3.29, 43.17], [2.03, 5.59, 43.22], [3.66, 5.68, 42.1], [3.61, 1.07, 42.04], [5.22, 5.63, 40.95], [2.38, 3.31, 40.77], [5.44, 3.7, 40.55], [5.2, 1.14, 39.83], [2.25, 1.07, 39.29], [2.51, 4.52, 38.44], [5.23, 4.42, 37.92], [4.95, 1.87, 37.18], [2.39, 2.28, 36.93], [5.21, 11.26, 36.8], [1.15, 11.24, 35.7], [1.15, 4.52, 35.7], [2.76, 11.26, 34.6], [5.59, 2.28, 34.47], [3.02, 1.87, 34.22], [2.74, 4.42, 33.47], [5.46, 4.52, 32.95], [0.05, 1.07, 32.11], [2.78, 1.16, 31.54], [2.64, 3.66, 30.97], [5.62, 3.28, 30.73], [2.74, 5.54, 30.49], [4.4, 5.52, 29.43], [4.32, 1.06, 29.26], [0.33, 5.25, 28.19], [3.33, 3.29, 28.16], [0.92, 3.42, 28.43], [0.33, 1.61, 27.01], [2.92, 1.15, 26.51], [2.31, 6.91, 44.59], [4.82, 6.98, 44.27], [4.57, 9.31, 43.39], [1.99, 8.93, 43.17], [4.86, 11.24, 43.22], [0.82, 0.03, 42.1], [0.78, 6.72, 42.04], [2.39, 11.28, 40.95], [5.21, 8.96, 40.77], [2.61, 9.35, 40.55], [2.37, 6.79, 39.83], [5.09, 6.72, 39.29], [5.35, 10.16, 38.44], [2.4, 10.07, 37.92], [2.12, 7.52, 37.18], [5.22, 7.93, 36.93], [2.38, 5.61, 36.8], [3.99, 5.59, 35.7], [3.99, 10.17, 35.7], [5.59, 5.62, 34.6], [2.76, 7.93, 34.47], [0.18, 7.52, 34.22], [5.57, 10.07, 33.47], [2.63, 10.16, 32.95], [2.88, 6.72, 32.11], [5.6, 6.8, 31.54], [5.42, 9.39, 30.8], [2.73, 8.99, 30.69], [5.58, 0.02, 30.4], [1.41, 0.05, 29.14], [1.43, 6.53, 29.26], [3.1, 11.23, 28.12], [0.3, 9.28, 28.06], [3.4, 9.32, 28.22], [3.29, 6.91, 27.58], [5.19, 4.8, 26.47]], "relaxed_positions_A": [[0.0, 2.82, 6.61], [5.67, 0.96, 6.64], [5.66, 4.68, 6.64], [1.42, 0.2, 7.46], [1.42, 5.44, 7.46], [2.83, 8.47, 8.27], [2.83, 10.34, 8.17], [2.83, 6.6, 8.17], [1.42, 2.82, 9.15], [1.42, 0.97, 9.15], [1.42, 4.68, 9.15], [5.67, 11.27, 9.91], [5.67, 5.67, 9.91], [1.42, 8.47, 10.71], [1.42, 10.32, 10.72], [1.42, 6.62, 10.72], [0.0, 2.82, 11.55], [0.0, 0.96, 11.55], [5.67, 4.69, 11.55], [1.42, 0.0, 12.37], [1.42, 5.65, 12.37], [2.83, 8.47, 13.19], [2.83, 10.33, 13.19], [2.83, 6.61, 13.19], [1.42, 2.82, 14.0], [1.42, 0.96, 14.0], [1.42, 4.69, 14.0], [0.0, 0.0, 14.82], [0.0, 5.65, 14.82], [1.42, 8.47, 15.64], [1.42, 10.33, 15.64], [1.42, 6.61, 15.64], [0.0, 2.82, 16.46], [0.0, 0.96, 16.46], [0.0, 4.69, 16.46], [1.42, 0.0, 17.28], [1.42, 5.65, 17.28], [2.83, 8.47, 18.09], [2.83, 10.33, 18.09], [2.83, 6.61, 18.09], [1.42, 2.82, 18.91], [1.42, 0.96, 18.91], [1.42, 4.69, 18.91], [0.0, 0.0, 19.73], [0.0, 5.65, 19.73], [1.42, 8.48, 20.53], [1.43, 10.34, 20.55], [1.4, 6.61, 20.53], [0.0, 2.82, 21.38], [0.02, 0.97, 21.4], [5.65, 4.67, 21.37], [1.47, 0.02, 22.21], [1.37, 5.64, 22.18], [2.82, 8.53, 22.9], [2.86, 10.38, 23.04], [2.78, 6.66, 22.87], [1.41, 2.84, 23.81], [1.42, 0.98, 23.96], [1.4, 4.7, 23.92], [0.07, 11.06, 24.52], [5.59, 5.63, 24.91], [1.46, 8.48, 25.21], [1.43, 10.33, 25.51], [1.46, 6.62, 25.49], [2.83, 2.82, 6.61], [2.83, 0.96, 6.64], [2.83, 4.68, 6.64], [4.25, 0.2, 7.46], [4.25, 5.44, 7.46], [5.66, 8.47, 8.27], [5.67, 10.34, 8.17], [5.66, 6.6, 8.17], [4.25, 2.82, 9.15], [4.25, 0.97, 9.15], [4.25, 4.68, 9.15], [2.83, 11.27, 9.91], [2.83, 5.67, 9.91], [4.25, 8.47, 10.71], [4.25, 10.32, 10.72], [4.25, 6.62, 10.72], [2.83, 2.82, 11.55], [2.83, 0.96, 11.55], [2.83, 4.69, 11.55], [4.25, 0.0, 12.37], [4.25, 5.65, 12.37], [5.67, 8.47, 13.19], [5.67, 10.33, 13.19], [5.67, 6.61, 13.19], [4.25, 2.82, 14.0], [4.25, 0.96, 14.0], [4.25, 4.69, 14.0], [2.83, 0.0, 14.82], [2.83, 5.65, 14.82], [4.25, 8.47, 15.64], [4.25, 10.33, 15.64], [4.25, 6.61, 15.64], [2.83, 2.82, 16.46], [2.83, 0.96, 16.46], [2.83, 4.69, 16.46], [4.25, 0.0, 17.28], [4.25, 5.65, 17.28], [5.67, 8.47, 18.09], [5.67, 10.33, 18.09], [5.67, 6.61, 18.09], [4.25, 2.82, 18.91], [4.25, 0.96, 18.91], [4.25, 4.69, 18.91], [2.83, 0.0, 19.73], [2.83, 5.65, 19.73], [4.25, 8.48, 20.53], [4.25, 10.35, 20.56], [4.25, 6.61, 20.54], [2.83, 2.84, 21.38], [2.85, 0.99, 21.38], [2.82, 4.68, 21.38], [4.25, 0.03, 22.22], [4.25, 5.65, 22.19], [0.02, 8.43, 22.9], [0.04, 10.29, 22.91], [5.66, 6.59, 22.98], [4.25, 2.85, 23.8], [4.33, 0.98, 23.92], [4.17, 4.71, 23.88], [2.91, 0.12, 24.98], [2.79, 5.86, 24.48], [4.28, 8.62, 25.13], [4.4, 10.41, 25.53], [4.17, 6.81, 25.19], [5.14, 1.27, 44.58], [1.99, 1.34, 44.26], [1.74, 3.67, 43.38], [4.83, 3.3, 43.16], [2.03, 5.6, 43.21], [3.66, 5.69, 42.09], [3.62, 1.08, 42.04], [5.22, 5.64, 40.95], [2.38, 3.32, 40.76], [5.44, 3.71, 40.54], [5.2, 1.15, 39.82], [2.26, 1.08, 39.28], [2.51, 4.53, 38.43], [5.23, 4.43, 37.92], [4.96, 1.88, 37.17], [2.39, 2.29, 36.92], [5.22, 11.27, 36.79], [1.15, 11.25, 35.69], [1.15, 4.53, 35.69], [2.76, 11.27, 34.59], [5.59, 2.29, 34.46], [3.02, 1.88, 34.21], [2.74, 4.43, 33.46], [5.47, 4.53, 32.94], [0.05, 1.08, 32.1], [2.78, 1.15, 31.53], [2.63, 3.65, 30.97], [5.62, 3.29, 30.72], [2.75, 5.54, 30.49], [4.41, 5.51, 29.44], [4.33, 1.06, 29.25], [0.34, 5.25, 28.18], [3.33, 3.29, 28.15], [0.93, 3.41, 28.42], [0.33, 1.59, 27.01], [2.91, 1.15, 26.51], [2.31, 6.92, 44.58], [4.82, 6.99, 44.26], [4.57, 9.32, 43.38], [2.0, 8.95, 43.16], [4.86, 11.25, 43.21], [0.82, 0.04, 42.09], [0.78, 6.73, 42.04], [2.39, 11.29, 40.95], [5.21, 8.97, 40.76], [2.61, 9.36, 40.54], [2.37, 6.8, 39.82], [5.09, 6.73, 39.28], [5.35, 10.17, 38.43], [2.4, 10.08, 37.92], [2.12, 7.53, 37.17], [5.22, 7.94, 36.92], [2.38, 5.62, 36.79], [3.99, 5.6, 35.69], [3.99, 10.18, 35.69], [5.59, 5.63, 34.59], [2.76, 7.94, 34.46], [0.19, 7.53, 34.21], [5.57, 10.08, 33.46], [2.63, 10.18, 32.94], [2.88, 6.73, 32.1], [5.6, 6.8, 31.54], [5.42, 9.38, 30.82], [2.73, 8.99, 30.67], [5.58, 0.01, 30.4], [1.42, 0.02, 29.15], [1.43, 6.52, 29.26], [3.12, 11.23, 28.1], [0.31, 9.28, 28.03], [3.42, 9.32, 28.22], [3.29, 6.91, 27.57], [5.18, 4.81, 26.48]], "largest_force_eV_per_A": 0.067}, "notes_on_the_results": {"warnings": ["The joined cell has rearranged, moving an atom of O in Ba₂ZnO₃ by 2.0 Å, and another search could end elsewhere."]}, "run_times": ["structure search with the learned potential PET-MAD and D3 (200 atoms): 950 s on 16 vCPUs (AMD EPYC).", "r²SCAN+rVV10 potentials and edges of a bulk crystal in our DFT code, 2 runs (8 to 24 atoms): 6 to 14 s each on 16 vCPUs (AMD EPYC, Intel Xeon).", "HSE06 band edges of a bulk crystal in our DFT code (8 atoms): 10 s on 16 vCPUs (Intel Xeon).", "HSE06 band edges of a bulk crystal in our DFT code (24 atoms): 9 s on 60 vCPUs (AMD EPYC).", "r²SCAN+rVV10 relaxation of a slab in our DFT code, 3 runs (72 to 200 atoms): 76 to 725 s each on 16 vCPUs (AMD EPYC).", "r²SCAN+rVV10 single point of a slab in our DFT code, 3 runs (72 to 200 atoms): 39 to 318 s each on 16 vCPUs (AMD EPYC)."]}